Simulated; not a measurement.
{"subject": "Segregation of Re to the Σ5 (001) twist boundary of Mo (bcc)", "series": ["Guests at the Σ5 (001) twist boundary of Mo (bcc), in which the guest changes", "Re at the grain boundaries of Mo (bcc), in which the boundary changes", "Re at the Σ5 (001) twist boundary of bcc metals, in which the host changes"], "method": "Plane-wave PAW r²SCAN, at a cutoff of 450 eV, with no spin–orbit coupling, zero-point energy or entropy. The periodic cell has 164 sites and one guest for every 0.99 nm² of the boundary, 10.0 Å from its images. Its size is fixed, and its second boundary, whose atoms are held, is 13.1 Å away. The learned potential PET-MAD proposed forms at the boundary from 29 starts. r²SCAN relaxed 7 of those forms, mostly the likeliest to be lowest. The perfect crystal, in a cell of 128 sites, was searched likewise. The starts had the guest both on sites and in holes, and an atom that it replaces goes to the perfect crystal. The boundary has more symmetry than the whole cell, so some of the forms that were relaxed may be near copies. Only the lowest of any that match is listed. A guest beside a vacancy wasn't tried, and a large one may lie lower there. Relaxations ran to 0.015 eV/Å, looser than the program's default, on 4 k-points with a Gaussian smearing of 0.25 eV. Each energy is a single point on 22 k-points, at a smearing of 0.15 eV, with a search for lower electronic states, extrapolated to no smearing. In those the program solves a few k-points and interpolates to the rest, which isn't its default, and the search's trials take a coarser mesh. The other cells' meshes are about as dense. The other methods are such single points on r²SCAN's lowest structures, scaled to their own volume of Mo: PBEsol (330 eV, lengths × 0.9932) and RPBE (330 eV, lengths × 1.008). Neighbours are an element's atoms up to 1.25 times as far as its nearest. A segregation energy is a form's energy less that of the guest's lowest form in the perfect crystal, so a negative one means that the boundary binds it. Whether the guest would dissolve or precipitate isn't tested.", "known_errors": "In our tests on 14 cases in metals, twice the area moved the lowest segregation energy by 0.04 eV on average (6% of the mean size, and at most 0.20 eV), and the change in the work of separation by 0.05 eV on average (5% of the mean size, and at most 0.39 eV). Harder searches on other potentials found a form over 0.05 eV lower, in the bulk or at the boundary, in none of 40 random cases, and on the faces in 1 of 40.", "lab_check": "This sort missed its lab check, of segregation energies in metals. Differences between guests' enthalpies in one metal were off by 0.43 eV, or 139% of their measured size. The median of three of our higher-energy boundaries stood for a polycrystal. Ours is the lowest site's energy at 0 K, while a measurement is made hot, and averages over many sites.", "clean_boundary": {"method": "r²SCAN", "crystal": "bcc", "sigma": 5, "disorientation_deg": 36.87, "energy_J_m2": 2.285, "excess_volume_A": 0.18, "work_of_separation_J_m2": 4.71, "roomiest_hole_radius_A": 2.09, "roomiest_hole_radius_in_the_bulk_A": 1.76, "repeat_in_coincidence_cells": 1, "found_by": "A search of 1,030 trials on interatomic potentials, ranked by the learned PET-MAD, varied the grains' slide, the boundary's number of atoms and its repeat, at the crystal's composition. r²SCAN relaxed the lowest candidates, and this is the lowest of those that ended soundly, or the simplest that ties with it. Another form lies within 3% of its energy."}, "in_the_perfect_crystal": [{"form": "in place of Mo", "r²SCAN": {"site_without_the_guest": {"neighbours": "14 Mo at a mean 2.91 Å", "Voronoi_volume_A3": 15.6}, "guest_to_neighbours_A": {"Mo": [2.72, 2.72, 2.72, 2.73, 2.73, 2.73, 2.73, 2.73, 3.14, 3.14, 3.14, 3.14, 3.14, 3.14]}, "guest_Voronoi_volume_A3": 15.6, "largest_move_of_the_host_A": 0.01, "guest_Bader_charge_e": -0.83}}], "at_the_boundary": [{"form": "in place of Mo, 0.4 Å from the plane", "r²SCAN": {"site_without_the_guest": {"neighbours": "10 Mo at a mean 2.78 Å", "Voronoi_volume_A3": 15.8}, "guest_to_neighbours_A": {"Mo": [2.54, 2.57, 2.64, 2.67, 2.67, 2.75, 2.81, 2.9, 2.94, 3.0]}, "guest_Voronoi_volume_A3": 15.5, "largest_move_of_the_host_A": 0.15, "guest_Bader_charge_e": -0.77, "segregation_energy_eV": -0.41}}, {"form": "in place of Mo, 1.9 Å from the plane", "r²SCAN": {"site_without_the_guest": {"neighbours": "11 Mo at a mean 2.83 Å", "Voronoi_volume_A3": 15.9}, "guest_to_neighbours_A": {"Mo": [2.52, 2.59, 2.67, 2.68, 2.76, 2.78, 2.92, 2.94, 3.02, 3.05, 3.06]}, "guest_Voronoi_volume_A3": 15.7, "largest_move_of_the_host_A": 0.06, "guest_Bader_charge_e": -0.8, "segregation_energy_eV": -0.35}}, {"form": "in place of Mo, 1.9 Å from the plane (the tightest site)", "r²SCAN": {"site_without_the_guest": {"neighbours": "13 Mo at a mean 2.87 Å", "Voronoi_volume_A3": 15.3}, "guest_to_neighbours_A": {"Mo": [2.65, 2.65, 2.65, 2.66, 2.67, 2.67, 2.77, 2.77, 3.03, 3.05, 3.05, 3.27, 3.27]}, "guest_Voronoi_volume_A3": 15.1, "largest_move_of_the_host_A": 0.1, "guest_Bader_charge_e": -0.84, "segregation_energy_eV": -0.3}}, {"form": "in place of Mo, 3.4 Å from the plane", "r²SCAN": {"site_without_the_guest": {"neighbours": "14 Mo at a mean 2.91 Å", "Voronoi_volume_A3": 15.8}, "guest_to_neighbours_A": {"Mo": [2.67, 2.69, 2.69, 2.71, 2.77, 2.78, 2.85, 2.96, 2.96, 3.03, 3.12, 3.15, 3.15, 3.2]}, "guest_Voronoi_volume_A3": 15.8, "largest_move_of_the_host_A": 0.1, "guest_Bader_charge_e": -0.79, "segregation_energy_eV": -0.13}}, {"form": "in place of Mo, on the plane (the roomiest site)", "r²SCAN": {"site_without_the_guest": {"neighbours": "12 Mo at a mean 2.93 Å", "Voronoi_volume_A3": 17.3}, "guest_to_neighbours_A": {"Mo": [2.65, 2.66, 2.69, 2.8, 2.83, 2.89, 2.92, 2.95, 3.01, 3.05, 3.09]}, "guest_Voronoi_volume_A3": 17.0, "largest_move_of_the_host_A": 0.17, "guest_Bader_charge_e": -0.64, "segregation_energy_eV": -0.03}}], "lowest_form": {"segregation_energy_eV": {"r²SCAN": -0.41, "PBEsol": -0.44, "RPBE": -0.43}, "agreement": "The methods agree on the sign. In r²SCAN, PBEsol and RPBE the boundary binds the guest. They span 0.03 eV, or 7% of the largest."}, "cohesion": {"method": "The cell is parted at the weakest cut that was found for the clean boundary (others may be as weak) by 13 Å of vacuum, with a dipole correction, and relaxed. The change in the work of separation is the guest's energy on the faces less that in its lowest form at the boundary (Rice and Wang's measure), so a positive one strengthens it and a negative one embrittles it. This is ideal brittle parting, with no plasticity, and it matters only as far as the guest gathers there. r²SCAN relaxed 8 of the potential's forms on the faces.", "lab_check": "This sort passed its lab check, of the sign of a guest's effect on cohesion in metals. Most of those measurements are loose, and the size of the change is unchecked.", "doubts": ["Some of these results are doubtful; see the notes after them."], "with_the_guest_in_its_lowest_form_on_or_just_under_either_face": {"form": "in place of Mo, 2.8 Å beneath the outermost plane of a face", "r²SCAN": {"site_without_the_guest": {"neighbours": "13 Mo at a mean 2.89 Å", "Voronoi_volume_A3": 15.9}, "guest_to_neighbours_A": {"Mo": [2.55, 2.58, 2.68, 2.74, 2.76, 2.77, 2.77, 2.79, 3.12, 3.12, 3.15, 3.18]}, "guest_Voronoi_volume_A3": 15.7, "largest_move_of_the_host_A": 0.49, "guest_Bader_charge_e": -0.75, "change_in_work_function_eV": -0.01, "segregation_energy_eV": -0.15}, "change_in_work_of_separation_eV_per_guest": {"r²SCAN": 0.26, "PBEsol": 0.3, "RPBE": 0.29}, "at_this_coverage": {"r²SCAN": {"J_m2": 0.04, "percent_of_the_clean_work": 0.9}}, "agreement": "The methods agree on the sign. In r²SCAN, PBEsol and RPBE it raises the work of separation of the boundary. They span 0.04 eV, or 13% of the largest."}, "with_the_guest_left_where_that_cut_finds_it": {"form": "in place of Mo, 1.5 Å beneath the outermost plane of a face, though open to the vacuum", "r²SCAN": {"site_without_the_guest": {"neighbours": "8 Mo at a mean 2.79 Å"}, "guest_to_neighbours_A": {"Mo": [2.51, 2.58, 2.59, 2.66, 2.71, 2.97, 2.98, 3.02]}, "largest_move_of_the_host_A": 0.49, "guest_Bader_charge_e": -0.63, "change_in_work_function_eV": -0.03, "segregation_energy_eV": -0.01}, "change_in_work_of_separation_eV_per_guest": {"r²SCAN": 0.4, "PBEsol": 0.44, "RPBE": 0.4}, "at_this_coverage": {"r²SCAN": {"J_m2": 0.06, "percent_of_the_clean_work": 1.4}}, "agreement": "The methods agree on the sign. In r²SCAN, PBEsol and RPBE it raises the work of this parting, which isn't the easiest. They span 0.04 eV, or 9% of the largest."}, "notes_on_the_results": {"doubts": ["The host's moves on the faces count from a stored cell, which moves by up to 0.5 Å with no guest."]}}, "structure": {"about": "The lowest form at the boundary, relaxed in r²SCAN, in Å, from the guest outwards. The boundary is normal to z.", "cell": [[9.964, 0.0, 0.0], [0.0, 9.964, 0.0], [-1.984, 1.984, 26.197]], "atoms": "Re 0.00 0.00 0.00; Mo -0.48 -0.83 2.35; Mo -1.16 1.92 -1.25; Mo 2.26 0.54 -1.24; Mo 1.78 -1.80 0.83; Mo 1.09 2.44 0.03; Mo -1.93 -1.25 -1.50; Mo -2.75 0.24 0.52; Mo 0.93 -2.32 -1.47; Mo 0.07 -0.20 -2.93; Mo -1.06 -2.76 0.50; Mo -1.28 2.09 2.16; Mo 2.42 0.38 2.17; Mo 0.57 1.24 3.85; Mo 1.04 2.69 -2.93; Mo -2.91 0.74 -2.97; Mo 1.61 3.33 2.36; Mo -0.66 4.29 0.83; Mo -3.36 -1.66 2.37; Mo 3.05 -1.25 -2.98; Mo 0.56 -3.74 2.37; Mo 4.33 -0.69 0.83; Mo -0.96 -3.24 -2.98; Mo 1.59 -1.74 3.85; Mo 3.90 2.23 0.50; Mo -2.43 0.26 3.85; Mo -3.20 3.18 0.83; Mo -3.87 -2.51 0.03; Mo -0.94 1.75 -4.49; Mo -1.42 -2.76 3.86; Mo 2.05 0.73 -4.48; Mo 0.17 4.80 -1.48; Mo -4.81 -0.18 -1.48; Mo 3.04 3.72 -1.50; Mo -4.04 2.66 -1.47; Mo 3.84 -3.06 -1.26; Mo -1.94 -1.25 -4.55; Mo 3.69 -2.87 2.17; Mo -4.42 1.24 2.36; Mo -1.94 3.74 -2.99; Mo 1.05 -2.24 -4.54; Mo 2.18 -4.72 0.49; Mo 4.03 1.74 -2.98; Mo -2.73 -4.42 -1.26; Mo -3.94 -2.29 -2.94; Mo -0.43 -0.76 5.44; Mo 2.07 -4.24 -2.97; Mo 3.56 2.22 3.86; Mo -2.56 -4.60 2.17; Mo -0.47 4.23 3.84; Mo 2.55 0.25 5.39; Mo 4.52 -0.75 3.84; Mo -1.42 2.24 5.39; Mo -3.39 3.23 3.85; Mo 0.06 -0.25 -6.09; Mo 1.56 3.24 5.43; Mo 4.49 4.14 2.37; Mo -3.94 2.74 -4.55; Mo 0.56 -3.74 5.44; Mo 3.04 3.74 -4.55; Mo -3.42 -1.75 5.43; Mo 1.06 2.73 -6.09; Mo 5.04 -0.25 -4.54; Mo -2.93 0.75 -6.10; Mo -2.93 -4.25 -4.49; Mo 4.04 -3.23 -4.49; Mo 0.06 -5.23 -4.54; Mo 3.04 -1.25 -6.10; Mo -4.42 -3.74 3.85; Mo -0.94 -3.24 -6.11; Mo 2.55 5.25 3.85; Mo 3.56 -2.75 5.39; Mo -4.98 -4.96 0.03; Mo -4.42 1.24 5.44; Mo 0.56 1.24 6.99; Mo 1.56 -1.75 7.00; Mo -2.43 0.24 7.00; Mo -1.94 3.74 -6.10; Mo 4.04 1.75 -6.11; Mo -3.93 -2.25 -6.09; Mo -1.43 -2.75 7.00; Mo 2.05 -4.24 -6.10; Mo 5.05 -5.19 -2.94; Mo -2.44 5.23 5.39; Mo -0.93 1.74 -7.65; Mo 2.05 0.74 -7.65; Mo -1.94 -1.24 -7.70; Mo 1.05 -2.25 -7.70; Mo 3.56 2.23 7.00; Mo -0.44 4.23 6.99; Mo 4.55 4.23 5.44; Mo -3.42 3.23 6.99; Mo -0.44 -0.75 8.60; Mo -5.42 -0.75 6.99; Mo 2.56 0.24 8.54; Mo -1.43 2.24 8.55; Mo -3.93 2.73 -7.70; Mo -4.42 -3.75 6.99; Mo 3.04 3.74 -7.71; Mo 2.55 5.23 7.00; Mo 5.03 -0.25 -7.66; Mo -2.93 -4.24 -7.65; Mo 4.05 -3.24 -7.66; Mo 0.05 -0.29 -9.25; Mo 1.56 3.23 8.56; Mo 0.05 -5.23 -7.66; Mo -3.42 -1.75 8.56; Mo 0.57 -3.75 8.60; Mo 5.04 -5.23 -6.10; Mo 3.55 -2.74 8.55; Mo 1.07 2.74 -9.23; Mo -2.93 0.74 -9.24; Mo -4.41 1.24 8.60; Mo 3.02 -1.24 -9.24; Mo -0.94 -3.20 -9.25; Mo -1.96 3.74 -9.24; Mo 0.57 1.22 10.13; Mo 4.05 1.78 -9.25; Mo -3.91 -2.25 -9.23; Mo -2.43 5.23 8.54; Mo 2.05 -4.24 -9.24; Mo 1.52 -1.76 10.15; Mo -2.43 0.24 10.14; Mo -1.39 -2.74 10.15; Mo -0.84 1.81 -10.73; Mo 2.05 0.75 -10.71; Mo -0.44 4.25 10.13; Mo 3.59 2.24 10.15; Mo -5.42 4.23 8.60; Mo -2.09 -1.10 -10.92; Mo -3.46 3.22 10.14; Mo 1.20 -2.40 -10.93; Mo -5.42 -0.73 10.13; Mo -4.42 -3.77 10.13; Mo 2.55 5.22 10.14; Mo 5.03 -5.27 -9.25; Mo 4.94 -0.32 -10.73; Mo -3.78 2.59 -10.93; Mo -0.59 -0.60 11.82; Mo 2.55 0.24 11.60; Mo -2.93 -4.24 -10.71; Mo 4.15 -3.17 -10.73; Mo -1.37 2.34 11.62; Mo 2.89 3.89 -10.92; Mo -0.05 -5.30 -10.73; Mo 1.49 3.13 11.62; Mo 0.12 -0.50 -12.26; Mo -3.49 -1.86 11.62; Mo 3.62 -2.64 11.62; Mo 0.71 -3.90 11.82; Mo -4.27 1.09 11.82; Mo -1.00 -2.99 -12.26; Mo 1.13 2.32 -12.65; Mo -2.43 5.22 11.60; Mo 2.97 -0.83 -12.65; Mo 3.98 1.99 -12.26; Mo -1.69 1.30 -13.04; Mo -3.85 -2.66 -12.65; Mo -5.57 4.38 11.82; Mo 0.80 -4.79 -13.04; Mo 3.30 -3.68 -13.04; Mo -2.02 -5.81 -12.65; Mo 5.78 0.19 -13.04; Mo 5.10 -5.48 -12.26"}, "run_times": ["relaxations with the learned potential PET-MAD, which propose the guest's sites, 3 runs (128 to 164 atoms): 66 to 148 s each on 16 vCPUs (AMD EPYC, Intel Xeon).", "r²SCAN relaxation, 4 runs (128 to 129 atoms): 177 to 672 s each on 8 vCPUs (AMD EPYC).", "r²SCAN single point, with a search for lower electronic states, in the DFT code, 2 runs (128 to 164 atoms): 340 to 1,461 s each on 16 vCPUs (AMD EPYC).", "r²SCAN single point, with a search for lower electronic states, in the DFT code, 2 runs (128 to 164 atoms): 40 to 82 s each on one H200.", "PBEsol stresses of the perfect crystal, for its lattice, in the DFT code (1 atoms): 5 s on 16 vCPUs (AMD EPYC).", "PBEsol single point, with a search for lower electronic states, in the DFT code, 4 runs (128 to 164 atoms): 27 to 37 s each on one H100.", "PBEsol single point, with a search for lower electronic states, in the DFT code, 3 runs (128 to 164 atoms): 21 to 36 s each on one H200.", "RPBE stresses of the perfect crystal, for its lattice, in the DFT code (1 atoms): 4 s on 16 vCPUs (AMD EPYC).", "RPBE single point, with a search for lower electronic states, in the DFT code, 3 runs (128 to 164 atoms): 21 to 36 s each on one H200.", "RPBE single point, with a search for lower electronic states, in the DFT code, 4 runs (128 to 164 atoms): 17 to 45 s each on one H100.", "r²SCAN relaxation (164 atoms): 398 s on 16 vCPUs (Intel Xeon).", "r²SCAN relaxation, 22 runs (164 to 165 atoms): 16 to 36 s each on one H100.", "r²SCAN single point, with a search for lower electronic states, in the DFT code, 10 runs (164 atoms): 43 to 97 s each on one H100.", "r²SCAN relaxation (164 atoms): 37 s on one H200.", "r²SCAN single point, with a search for lower electronic states, in the DFT code, in which at least one calculation stopped for want of memory, 3 runs: 143 to 243 s each on 16 vCPUs (AMD EPYC, Intel Xeon)."]}